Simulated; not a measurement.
{"title": "Rh dissolved in V₂AlC", "series": ["Guests in V₂AlC, between the sites", "Guests in V₂AlC, on the Al site", "Guests in V₂AlC, on the C site", "Guests in V₂AlC, on the V site", "Rh in conducting carbides, between the sites", "Rh in conducting carbides, on a metal's site", "Rh in conducting carbides, on a non-metal's site"], "method": "Plane-wave PAW DFT in our DFT code, in a neutral periodic cell of the ideal crystal, of fixed size, at 0 K, with no zero-point energy or spin–orbit coupling. The learned potential PET-OMat-S 1.0 proposed starting structures, and gives none of the values. r²SCAN relaxed them with quicker settings: a 2×2×2 k-mesh, a smearing of 0.2 eV, coarser grids, larger cores for a host's late metals, and plane waves that fade out around 390 eV. r²SCAN's energies are single points at those structures, on a 6×6×5 mesh (interpolated from a coarser one) with that cutoff at 450 eV and a search for lower electronic and magnetic states, and are extrapolated from a smearing of 0.1 eV to none. PBEsol, RPBE and optB86b-vdW gave single points on the coarse mesh, with spin only where r²SCAN has moments and with those structures stretched to each one's own lattice, and take r²SCAN's correction for the mesh.", "definitions": "A solution energy is that of putting one guest atom in the crystal, and is positive where that costs energy. The guest comes from face-centred cubic Rh. A removed host atom joins its own pure element (body-centred cubic V; face-centred cubic Al; diamond), so energies for different sites aren't for one equilibrium. A relaxation volume is by how much the defect would swell the crystal at a fixed shape (which the bulk modulus also assumes), from the cell's pressure. The strain energy is roughly what that swelling would take off the solution energy, and hasn't been taken off.", "known_errors": "These solution energies haven't been checked against measurements. In tests, a final mesh 1.6 times as dense moved 9 solution energies by 0.03 eV on average (0.9% of their size, and 0.06 eV at most). Cells of twice the size moved 15 solution energies by 0.05 eV on average (1.4% of their size, and 0.19 eV at most). VASP in our DFT code's place moved 9 solution energies by 0.01 eV on average (0.3% of their size, and 0.03 eV at most).", "host": {"name": "V₂AlC", "structure": "layered MAX phase", "space_group": "P6_3/mmc (194)", "r²SCAN lattice constants, Å": [2.886, 2.886, 13.119], "r²SCAN bulk modulus, GPa": 185, "supercell": "128 sites, at least 11.54 Å from their images", "formation energy, eV per atom": {"r²SCAN": -0.62, "PBEsol": -0.58, "RPBE": -0.56, "optB86b-vdW": -0.57}}, "sites": {"on the V site": {"solution energy, eV": {"against pure V": {"r²SCAN": 1.26, "PBEsol": 1.31, "RPBE": 1.22, "optB86b-vdW": 1.27}}, "agreement": "r²SCAN, PBEsol, RPBE and optB86b-vdW put it from 1.22 to 1.31 eV, a spread of 7% of r²SCAN's value.", "in r²SCAN": {"guest's nearest atoms' distances, Å": {"C": [2.17, 2.17, 2.17], "Al": [2.57, 2.57, 2.57]}, "guest's moment, μB": 0.0, "relaxation volume, Å³": 2.1, "those distances in the perfect crystal, Å": {"C": [2.01, 2.01, 2.01]}, "guest's distance from the site, Å": 0.21, "largest move of a host atom, Å": 0.05, "strain energy of the fixed cell, eV": 0.0, "atoms around the guest (x y z from it, Å)": "C 0.00 -1.71 -1.34; C -1.48 0.85 -1.34; C 1.48 0.85 -1.34; Al -1.44 -0.83 1.95; Al 0.00 1.67 1.95; Al 1.44 -0.83 1.95; V 1.45 2.50 -0.23; V 2.88 0.00 -0.23; V 1.44 -2.50 -0.22; V -1.45 2.50 -0.22; V -1.44 -2.50 -0.23; V -2.89 0.01 -0.23; V 1.42 -0.82 -2.43; V 0.00 1.64 -2.43; V -1.43 -0.82 -2.43"}}, "on the Al site": {"solution energy, eV": {"against pure Al": {"r²SCAN": 0.19, "PBEsol": 0.16, "RPBE": 0.05, "optB86b-vdW": 0.16}}, "agreement": "r²SCAN, PBEsol, RPBE and optB86b-vdW put it from 0.05 to 0.19 eV, a spread of 74% of r²SCAN's value.", "in r²SCAN": {"guest's nearest atoms' distances, Å": {"V": [2.75, 2.75, 2.75, 2.75, 2.75, 2.75], "Al": [2.77, 2.77, 2.78, 2.78, 2.79, 2.79]}, "guest's moment, μB": 0.0, "relaxation volume, Å³": 1.3, "those distances in the perfect crystal, Å": {"V": [2.72, 2.72, 2.72, 2.72, 2.72, 2.72], "Al": [2.89, 2.89, 2.89, 2.89, 2.89, 2.89]}, "guest's distance from the site, Å": 0.01, "largest move of a host atom, Å": 0.11, "strain energy of the fixed cell, eV": 0.0, "atoms around the guest (x y z from it, Å)": "V 1.42 0.82 2.20; V 1.42 0.82 -2.20; V -0.01 -1.66 2.20; V -0.01 -1.66 -2.20; V -1.44 0.82 2.20; V -1.44 0.82 -2.20; Al 2.77 -0.01 0.00; Al 1.37 2.41 0.00; Al 1.39 -2.41 0.00; Al -1.39 2.41 0.00; Al -1.41 -2.41 0.00; Al -2.79 -0.01 0.00"}}, "on the C site": {"solution energy, eV": {"against pure C": {"r²SCAN": 5.24, "PBEsol": 5.3, "RPBE": 4.87, "optB86b-vdW": 5.14}}, "agreement": "r²SCAN, PBEsol, RPBE and optB86b-vdW put it from 4.87 to 5.30 eV, a spread of 8% of r²SCAN's value.", "in r²SCAN": {"guest's nearest atoms' distances, Å": {"V": [2.19, 2.2, 2.2, 2.81, 2.81, 2.81], "Al": [2.68, 2.68, 2.69]}, "guest's moment, μB": 0.0, "relaxation volume, Å³": 19.4, "those distances in the perfect crystal, Å": {"V": [2.01, 2.01, 2.01, 2.01, 2.01, 2.01]}, "guest's distance from the site, Å": 1.17, "largest move of a host atom, Å": 0.54, "strain energy of the fixed cell, eV": 0.14, "atoms around the guest (x y z from it, Å)": "V -1.90 -1.10 0.07; V 1.90 -1.09 0.07; V 0.01 2.20 0.07; Al -1.43 0.84 2.11; Al 0.01 -1.66 2.11; Al 1.45 0.84 2.11; V -1.42 0.83 -2.28; V 0.00 -1.65 -2.28; V 1.43 0.82 -2.28; C -2.92 0.01 -1.20; C -1.45 -2.53 -1.20; C -1.46 2.53 -1.20; C 1.46 -2.53 -1.20; C 1.47 2.53 -1.20; C 2.93 0.01 -1.20; V -2.88 1.67 -0.08; V 0.00 -3.32 -0.08; V 2.88 1.67 -0.08"}}, "added, as an interstitial": {"solution energy, eV": {"r²SCAN": 2.07, "PBEsol": 2.17, "RPBE": 1.92, "optB86b-vdW": 2.03}, "agreement": "r²SCAN, PBEsol, RPBE and optB86b-vdW put it from 1.92 to 2.17 eV, a spread of 12% of r²SCAN's value.", "in r²SCAN": {"form": "The guest lies off the sites, 1.66 Å from the nearest.", "guest's nearest atoms' distances, Å": {"Al": [2.19, 2.19, 2.19], "V": [2.73, 2.73, 2.73, 2.73, 2.73, 2.73]}, "guest's moment, μB": 0.0, "relaxation volume, Å³": 17.7, "atoms around the guest (x y z from it, Å)": "Al -1.89 1.11 0.00; Al 0.01 -2.19 0.00; Al 1.90 1.10 0.00; V -1.43 -0.83 -2.17; V -1.43 -0.83 2.17; V 0.00 1.66 -2.17; V 1.44 -0.83 -2.17; V 0.00 1.66 2.17; V 1.44 -0.83 2.17; C 0.00 0.00 -3.29; C 0.00 0.00 3.29; Al -2.86 -1.65 0.00; Al 0.01 3.32 0.00; Al 2.88 -1.66 0.00", "strain energy of the fixed cell, eV": 0.12}}}, "run_times": ["r²SCAN relaxation of the perfect supercell, in our DFT code (128 atoms): 65 s on 16 vCPUs (AMD EPYC).", "r²SCAN single points at the full cutoff, on the fine mesh with a search for lower electronic states, and on the coarse mesh, in our DFT code (128 atoms): 1,076 s on 16 vCPUs (AMD EPYC).", "single points in PBEsol, RPBE, optB86b-vdW, in our DFT code (128 atoms): 137 s on 8 vCPUs (AMD EPYC).", "relaxations of a reference crystal or molecule in each functional, in our DFT code, 10 runs (1 to 8 atoms): 5 to 43 s each on 8 vCPUs (AMD EPYC).", "a search for single sites' forms with the learned potential PET-OMat-S 1.0, which only proposes structures, 3 runs (128 atoms): 50 to 98 s each on 4 vCPUs (Intel Xeon).", "r²SCAN relaxations of one site, in our DFT code, 3 runs (128 atoms): 266 to 377 s each on 8 vCPUs (AMD EPYC 9755).", "r²SCAN single points at the full cutoff, on the fine mesh with a search for lower electronic states, and on the coarse mesh, in our DFT code, 6 runs (128 to 129 atoms): 41 to 72 s each on one H100.", "single points in PBEsol, RPBE, optB86b-vdW, in our DFT code, 4 runs (128 to 129 atoms): 11 to 25 s each on one H100.", "a search for forms and paths with the learned potential PET-OMat-S 1.0, which only proposes structures (129 atoms): 1,155 s on 8 vCPUs (Intel Xeon).", "a stretch of the search for the lowest path, which is many r²SCAN relaxations and elastic bands, in our DFT code (129 atoms): 493 s on one H100."]}